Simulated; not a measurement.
{"formula": "Sr5Si2As6", "space_group": "Pbam", "property": "band gap", "method": {"name": "HSE06, without phonons or spin–orbit coupling, but for the values that name the coupling", "program": "dft", "known_error": "In our tests on 27 semiconductors to which it gave under 1 eV, HSE06 missed the measured gap by 0.2 eV on average."}, "notes": ["Coordinates of k are in the reciprocal axes of the conventional cell."], "values": {"band_gap_eV": 0.57, "gap_type": "indirect, but nearly direct", "valence_top_at": "zone-boundary point k = (0, 0.5, 0)", "conduction_bottom_at": "Γ", "least_direct_gap_eV": 0.59, "least_direct_gap_at": "Γ", "band_gap_with_spin_orbit_eV": 0.56}, "structure": {"cell": {"a": 12.245, "b": 13.937, "c": 4.076}, "sites": [["Sr", "2a", 0, 0, 0], ["Sr", "4g", 0.1207, 0.2369, 0], ["Sr", "4g", 0.125, 0.5703, 0], ["Si", "4h", 0.2212, 0.9009, 0.5], ["As", "4g", 0.143, 0.8161, 0], ["As", "4h", 0.0866, 0.3958, 0.5], ["As", "4h", 0.1766, 0.0677, 0.5]], "relaxed_in": "r²SCAN+rVV10", "starting_structure": "a guess, made by putting other elements into another crystal's structure, and relaxing or resizing it with learned potentials"}, "ground_state": {"method": "r²SCAN+rVV10", "program": "dft", "energy_above_hull_meV_per_atom": 49, "band_gap_eV": 0.27, "magnetic_order": "none"}, "notes_on_the_results": {"notes": ["At their nearest, the two edges' k-points lie 0.23 Å⁻¹ apart.", "The gap with spin–orbit coupling is HSE06's, less the 0.01 eV that the coupling takes from the gap in r²SCAN on this structure."]}, "run_times": {"this_property": ["HSE06 single point with band energies, 2 runs (26 atoms, 12 k-points, bands at 4 k-points): 54 to 59 s each on 32 vCPUs (Intel Xeon).", "r²SCAN single point (26 atoms, 12 k-points): 22 s on 4 vCPUs (Intel Xeon).", "r²SCAN single point (26 atoms, 81 k-points): 14 s on 16 vCPUs (Intel Xeon).", "r²SCAN single point with band energies, 2 runs (26 atoms, 40 k-points): 18 s (bands at 18 k-points) and 57 s (bands at 75 k-points) on 16 vCPUs (Intel Xeon).", "r²SCAN+SOC single point with band energies (26 atoms, 24 k-points, with a search for the band edges over many further k-points): 52 s on 16 vCPUs (Intel Xeon).", "Together these used 99 vCPU-minutes.", "Of these, the runs added for a study of the band edges with spin–orbit coupling (methods run: r²SCAN, r²SCAN+SOC) used 39 vCPU-minutes.", "A calculation may also rest on runs that weren't added for it."]}}